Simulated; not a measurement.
{"material": "amorphous Si₅₇Sc₂₉Y₁₄ oxide", "family": "silicate, aluminate and oxynitride glasses", "design": {"Al": 0, "Mg": 0, "Sr": 0, "La": 0, "Y": 14, "Sc": 29, "Ta": 0, "Ti": 0, "nitrogen": 0}, "nominal_atomic_percent": {"Si": 20.47, "Sc": 10.41, "Y": 5.03, "O": 64.09}, "method": "One small cell of this glass, which a learned potential quenched from the melt. r²SCAN in the DFT code relaxed the atoms without spin, in a cell whose volume the potential had set, and HSE06 was run on the result. A gap lies between a cell's highest filled and lowest empty levels at Γ, so tail and defect states count. The formation energy is from the elements' crystals and O₂ and N₂ molecules, with no correction. The quench is many orders of magnitude faster than any real melt's, and the glass has no hydrogen or pores, so a deposited film may be denser or lighter. This composition may crystallise or unmix when it is really melted.", "check_against_measurements": "None of these values has been checked against measurements.", "atoms_in_the_cell": {"O": 50, "Sc": 8, "Si": 16, "Y": 4}, "shows_crystalline_order": false, "formation_energy_ev_per_atom": -3.245, "r2scan_gap_ev": 4.5, "hse06_gap_ev": 5.788, "relaxation": {"converged": true, "steps": 7, "energy_change_ev": -0.115, "largest_force_left_ev_per_angstrom": 0.041}, "structure_from_the_learned_potential": {"cubic_cell_side_angstrom": 10.177, "positions_angstrom": {"O": [[5.967, 6.765, 3.59], [3.41, 9.898, 8.105], [9.54, 6.634, 7.276], [2.062, 8.032, 1.382], [8.868, 9.225, 7.443], [6.485, 0.509, 7.549], [8.237, 2.918, 2.067], [8.169, 8.019, 2.97], [9.975, 9.711, 2.679], [8.325, 5.431, 3.336], [2.39, 0.232, 2.522], [4.305, 2.34, 8.45], [2.023, 2.777, 5.924], [6.655, 3.585, 4.114], [10.114, 4.065, 5.602], [5.102, 2.28, 5.797], [6.828, 1.695, 10.149], [7.552, 4.773, 7.047], [4.76, 6.853, 5.9], [9.248, 1.057, 0.475], [8.254, 9.977, 4.781], [4.485, 4.658, 7.341], [0.221, 4.005, 9.01], [1.054, 5.565, 0.966], [7.441, 0.406, 2.308], [1.266, 1.089, 7.817], [0.739, 7.042, 3.497], [1.956, 0.12, 0.066], [2.36, 5.837, 6.212], [5.945, 6.813, 0.113], [4.365, 9.687, 1.213], [8.595, 7.207, 10.095], [7.795, 7.025, 5.459], [6.929, 9.198, 9.664], [1.683, 4.634, 3.85], [8.617, 2.089, 7.679], [0.973, 8.63, 8.525], [6.514, 4.764, 1.693], [3.446, 7.722, 3.724], [4.282, 4.568, 4.727], [3.104, 0.161, 5.07], [1.515, 2.967, 0.933], [2.688, 4.472, 9.299], [0.707, 8.196, 5.924], [0.65, 2.14, 3.702], [5.312, 4.33, 9.706], [4.565, 2.233, 3.247], [5.555, 9.105, 4.689], [7.029, 7.289, 7.903], [4.023, 5.599, 1.519]], "Sc": [[0.74, 1.453, 1.835], [7.076, 9.346, 6.209], [4.339, 0.317, 3.486], [0.213, 2.925, 7.399], [3.282, 1.368, 6.606], [8.281, 0.493, 8.805], [0.676, 6.016, 5.264], [2.452, 6.053, 2.543]], "Si": [[7.872, 1.567, 1.208], [4.069, 3.934, 8.756], [7.934, 6.286, 6.982], [7.549, 6.783, 3.846], [2.767, 9.457, 1.235], [5.09, 3.174, 4.428], [1.871, 10.014, 8.62], [4.876, 7.627, 4.47], [1.302, 4.254, 0.001], [1.124, 3.331, 4.654], [3.896, 5.466, 6.053], [10.119, 8.204, 7.325], [8.436, 9.66, 3.234], [7.151, 7.604, 9.55], [5.401, 5.421, 0.754], [7.437, 4.124, 2.81]], "Y": [[1.51, 9.072, 4.146], [5.145, 0.335, 9.437], [10.055, 7.4, 1.432], [6.589, 2.88, 7.413]]}}, "structure_relaxed_by_dft": {"cubic_cell_side_angstrom": 10.177, "positions_angstrom": {"O": [[5.937, 6.747, 3.607], [3.413, 9.927, 8.119], [9.51, 6.639, 7.297], [2.056, 8.002, 1.378], [8.86, 9.237, 7.419], [6.513, 0.527, 7.551], [8.258, 2.941, 2.077], [8.132, 8.025, 2.967], [9.976, 9.674, 2.668], [8.3, 5.447, 3.358], [2.418, 0.195, 2.532], [4.348, 2.343, 8.46], [2.035, 2.748, 5.904], [6.632, 3.587, 4.086], [10.128, 4.03, 5.6], [5.129, 2.28, 5.806], [6.854, 1.713, 10.151], [7.5, 4.81, 6.973], [4.728, 6.833, 5.904], [9.275, 1.095, 0.48], [8.253, 10.0, 4.763], [4.47, 4.622, 7.335], [0.203, 4.024, 8.997], [1.051, 5.543, 0.963], [7.47, 0.43, 2.301], [1.268, 1.109, 7.85], [0.762, 7.016, 3.502], [1.942, 0.101, 0.083], [2.347, 5.799, 6.232], [5.948, 6.851, 0.122], [4.358, 9.638, 1.162], [8.604, 7.241, 10.094], [7.784, 7.083, 5.458], [6.941, 9.223, 9.674], [1.675, 4.616, 3.851], [8.617, 2.117, 7.689], [0.962, 8.653, 8.506], [6.535, 4.781, 1.665], [3.448, 7.763, 3.726], [4.268, 4.54, 4.737], [3.116, 0.18, 5.074], [1.477, 2.953, 0.931], [2.688, 4.423, 9.308], [0.69, 8.175, 5.918], [0.642, 2.106, 3.694], [5.328, 4.373, 9.683], [4.548, 2.207, 3.261], [5.56, 9.086, 4.722], [7.013, 7.314, 7.905], [4.036, 5.597, 1.515]], "Sc": [[0.783, 1.435, 1.834], [7.102, 9.355, 6.204], [4.314, 0.3, 3.509], [0.222, 2.929, 7.401], [3.295, 1.381, 6.613], [8.316, 0.515, 8.8], [0.684, 5.982, 5.263], [2.445, 6.035, 2.523]], "Si": [[7.903, 1.593, 1.205], [4.078, 3.929, 8.762], [7.911, 6.316, 6.973], [7.519, 6.798, 3.852], [2.768, 9.423, 1.234], [5.086, 3.16, 4.433], [1.876, 10.02, 8.635], [4.86, 7.625, 4.493], [1.285, 4.239, 10.166], [1.121, 3.305, 4.644], [3.881, 5.437, 6.059], [10.105, 8.205, 7.319], [8.442, 9.661, 3.221], [7.158, 7.632, 9.556], [5.407, 5.452, 0.74], [7.433, 4.14, 2.8]], "Y": [[1.508, 9.05, 4.152], [5.169, 0.344, 9.457], [10.058, 7.366, 1.448], [6.592, 2.903, 7.432]]}}, "run_times": ["a learned potential's quench at 7 K/ps in LAMMPS, 4 melts to a run, 4 runs (401 atoms): 3,347 to 4,188 s each on 4 vCPUs (AMD EPYC).", "a learned potential's quench of 6 small cells in LAMMPS (78 atoms): 193 s on 4 vCPUs (AMD EPYC).", "r²SCAN relaxation, 6 runs (78 atoms): 24 to 116 s each on 16 vCPUs (Intel Xeon).", "r²SCAN single point, 6 runs (78 atoms): 5 to 14 s each on 16 vCPUs (AMD EPYC, Intel Xeon).", "HSE06 single point, 6 runs (78 atoms): 18 to 36 s each on 16 vCPUs (Intel Xeon)."]}